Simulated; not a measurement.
{"material": "amorphous Si₇₃Al₁₇Ti₁₀ oxynitride with 33% N", "family": "silicate, aluminate and oxynitride glasses", "design": {"Al": 17, "Mg": 0, "Sr": 0, "La": 0, "Y": 0, "Sc": 0, "Ta": 0, "Ti": 10, "nitrogen": 33}, "nominal_atomic_percent": {"Si": 27.61, "Al": 6.43, "Ti": 3.78, "O": 41.66, "N": 20.52}, "method": "One small cell of this glass, which a learned potential quenched from the melt. r²SCAN in the DFT code relaxed the atoms without spin, in a cell whose volume the potential had set, and HSE06 was run on the result. A gap lies between a cell's highest filled and lowest empty levels at Γ, so tail and defect states count. The formation energy is from the elements' crystals and O₂ and N₂ molecules, with no correction. The quench is many orders of magnitude faster than any real melt's, and the glass has no hydrogen or pores, so a deposited film may be denser or lighter. This composition may crystallise, unmix or lose nitrogen when it is really melted.", "check_against_measurements": "None of these values has been checked against measurements.", "atoms_in_the_cell": {"Al": 5, "N": 17, "O": 34, "Si": 23, "Ti": 3}, "shows_crystalline_order": false, "formation_energy_ev_per_atom": -2.258, "r2scan_gap_ev": 2.608, "hse06_gap_ev": 3.772, "relaxation": {"converged": true, "steps": 15, "energy_change_ev": -0.376, "largest_force_left_ev_per_angstrom": 0.052}, "structure_from_the_learned_potential": {"cubic_cell_side_angstrom": 10.173, "positions_angstrom": {"Al": [[3.003, 3.287, 7.398], [3.894, 2.971, 1.556], [9.072, 6.007, 5.02], [1.718, 8.128, 0.509], [0.372, 4.283, 7.244]], "N": [[7.122, 8.635, 2.251], [6.108, 7.87, 4.446], [8.514, 6.455, 3.31], [5.609, 7.164, 7.323], [3.405, 1.34, 0.877], [5.004, 3.153, 3.157], [2.558, 6.424, 0.617], [0.347, 8.009, 1.858], [7.148, 1.1, 7.743], [6.571, 0.966, 0.401], [6.422, 0.622, 4.592], [5.034, 9.861, 2.368], [2.184, 9.51, 9.44], [0.747, 5.439, 2.776], [6.065, 8.928, 9.642], [5.853, 5.786, 2.542], [4.134, 4.859, 7.874]], "O": [[4.434, 2.599, 6.523], [2.409, 3.923, 1.206], [1.122, 2.763, 3.668], [9.662, 4.366, 5.425], [7.785, 6.448, 6.014], [8.862, 0.893, 5.715], [9.634, 2.596, 7.483], [9.657, 5.465, 8.128], [3.156, 6.792, 6.03], [0.552, 6.541, 5.468], [7.523, 2.127, 2.563], [7.073, 3.938, 0.838], [7.995, 7.351, 8.745], [10.143, 0.086, 7.904], [7.32, 9.045, 6.494], [6.024, 6.264, 10.014], [1.251, 1.229, 5.781], [5.056, 5.173, 5.321], [1.944, 8.311, 4.269], [4.566, 0.661, 8.635], [1.85, 3.943, 6.143], [0.518, 0.159, 3.443], [0.381, 7.805, 9.161], [7.172, 3.732, 7.883], [2.461, 1.928, 8.42], [2.458, 9.19, 1.942], [2.974, 0.915, 3.625], [1.522, 8.571, 6.852], [6.849, 3.124, 5.099], [8.555, 2.375, 9.858], [4.642, 4.22, 0.481], [1.713, 4.297, 8.567], [9.267, 6.107, 0.571], [3.265, 5.238, 3.304]], "Si": [[2.223, 5.373, 1.963], [10.103, 1.157, 6.701], [1.04, 9.093, 8.289], [5.97, 5.094, 0.936], [3.483, 0.286, 2.189], [6.102, 0.391, 8.995], [1.784, 7.54, 5.664], [6.129, 9.387, 3.604], [8.107, 2.475, 8.293], [7.443, 2.348, 0.926], [7.342, 0.434, 6.097], [6.709, 7.619, 6.042], [6.227, 9.551, 1.101], [6.379, 7.41, 8.91], [1.155, 8.908, 2.982], [6.396, 2.246, 3.791], [3.101, 0.818, 9.4], [9.737, 6.521, 2.11], [6.951, 7.084, 3.076], [1.47, 1.278, 4.156], [9.345, 6.602, 9.184], [4.408, 6.071, 6.724], [4.852, 4.83, 3.636]], "Ti": [[3.034, 4.962, 9.602], [5.829, 3.643, 6.558], [1.046, 4.391, 4.442]]}}, "structure_relaxed_by_dft": {"cubic_cell_side_angstrom": 10.173, "positions_angstrom": {"Al": [[3.049, 3.281, 7.359], [3.93, 2.964, 1.561], [9.031, 5.982, 4.93], [1.744, 8.158, 0.519], [0.475, 4.183, 7.668]], "N": [[7.114, 8.677, 2.226], [6.151, 7.878, 4.414], [8.531, 6.538, 3.266], [5.609, 7.152, 7.302], [3.38, 1.345, 0.888], [5.019, 3.174, 3.142], [2.625, 6.479, 0.663], [0.34, 8.042, 1.812], [7.118, 1.085, 7.727], [6.512, 1.0, 0.376], [6.425, 0.624, 4.582], [5.043, 9.893, 2.351], [2.182, 9.521, 9.414], [0.783, 5.48, 2.782], [6.048, 8.937, 9.621], [5.904, 5.796, 2.512], [4.097, 4.836, 7.815]], "O": [[4.471, 2.587, 6.489], [2.51, 3.999, 1.264], [1.336, 2.789, 3.709], [9.469, 4.262, 4.902], [7.797, 6.44, 5.995], [8.854, 0.877, 5.718], [9.604, 2.59, 7.502], [9.582, 5.429, 8.135], [3.144, 6.781, 5.984], [0.553, 6.347, 5.487], [7.51, 2.08, 2.549], [7.157, 3.949, 0.858], [7.98, 7.357, 8.741], [10.16, 0.089, 7.908], [7.317, 9.035, 6.476], [6.001, 6.253, 9.989], [1.251, 1.183, 5.786], [5.088, 5.187, 5.305], [1.787, 8.271, 4.279], [4.534, 0.684, 8.627], [1.655, 3.894, 6.357], [0.543, 0.209, 3.407], [0.372, 7.778, 9.154], [7.126, 3.702, 7.905], [2.455, 2.013, 8.457], [2.476, 9.187, 1.969], [3.021, 0.853, 3.679], [1.423, 8.47, 6.855], [6.832, 3.14, 5.084], [8.552, 2.34, 9.851], [4.731, 4.158, 0.447], [1.701, 4.423, 8.891], [9.268, 6.099, 0.562], [3.332, 5.337, 3.334]], "Si": [[2.282, 5.44, 2.024], [10.097, 1.148, 6.699], [1.022, 9.064, 8.291], [6.018, 5.074, 0.923], [3.488, 0.294, 2.202], [6.072, 0.399, 8.974], [1.716, 7.455, 5.657], [6.134, 9.398, 3.582], [8.06, 2.454, 8.304], [7.435, 2.341, 0.922], [7.333, 0.424, 6.09], [6.713, 7.605, 6.017], [6.222, 9.572, 1.073], [6.366, 7.41, 8.899], [1.129, 8.932, 2.958], [6.395, 2.243, 3.778], [3.08, 0.848, 9.405], [9.764, 6.538, 2.091], [6.969, 7.128, 3.022], [1.521, 1.273, 4.164], [9.328, 6.6, 9.19], [4.388, 6.066, 6.715], [4.889, 4.863, 3.612]], "Ti": [[3.134, 5.032, 9.707], [5.825, 3.667, 6.536], [0.958, 4.399, 4.468]]}}, "run_times": ["a learned potential's quench at 7 K/ps in LAMMPS, 4 melts to a run, 4 runs (399 to 402 atoms): 3,617 to 3,711 s each on 4 vCPUs (AMD EPYC).", "a learned potential's quench of 6 small cells in LAMMPS (82 atoms): 282 s on 4 vCPUs (AMD EPYC).", "r²SCAN relaxation, 6 runs (79 to 82 atoms): 19 to 64 s each on 16 vCPUs (AMD EPYC).", "r²SCAN single point, 6 runs (79 to 82 atoms): 8 to 25 s each on 16 vCPUs (AMD EPYC, Intel Xeon).", "HSE06 single point, 6 runs (79 to 82 atoms): 24 to 111 s each on 16 vCPUs (AMD EPYC, Intel Xeon)."]}